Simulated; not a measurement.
{"formula": "Sc3Pt4In", "space_group": "R-3m", "property": "plasma frequency and Fermi velocity", "method": {"name": "r²SCAN", "program": "The DFT code and BoltzTraP2 26.3.1", "known_error": "In our tests on 28 metals, its plasma frequencies missed the measured ones by 13% in the median and were mostly too high, most of all in the magnets Fe and FeSn, at 1.7 and 2.6 times the measured."}, "notes": ["BoltzTraP2 interpolated the bands from 1030 irreducible k-points. The sums over the Fermi surface are at 300 K, without spin–orbit coupling. The plasma frequency is Drude's, unscreened. All electrons are taken to have one mean free path λ, which isn't calculated. Correlations that make electrons heavier are left out."], "caution": "The crystal's structure or ground state is in some doubt; see the notes after the results.", "values": {"plasma_frequency_eV": 5.26, "rms_fermi_velocity_1e5_m_per_s": 6.15, "resistivity_times_mean_free_path_1e-16_ohm_m2": 11.6, "lowest_plasma_frequency_eV": 5.09, "highest_plasma_frequency_eV": 5.35, "resistivity_times_mean_free_path_along_best_axis_1e-16_ohm_m2": 11.2, "resistivity_times_mean_free_path_along_worst_axis_1e-16_ohm_m2": 12.5}, "structure": {"cell": {"a": 4.626, "c": 22.899}, "sites": [["Sc", "3a", 0, 0, 0], ["Sc", "6c", 0, 0, 0.2468], ["Pt", "6c", 0, 0, 0.1183], ["Pt", "6c", 0, 0, 0.37], ["In", "3b", 0, 0, 0.5]], "relaxed_in": "r²SCAN", "starting_structure": "a guess, made by putting other elements into another crystal's structure, and relaxing or resizing it with learned potentials"}, "ground_state": {"method": "r²SCAN", "program": "dft", "energy_above_hull_meV_per_atom": 0, "magnetic_order": "none"}, "notes_on_the_results": {"notes": ["The plasma frequency is 5.35 eV in the ab plane and 5.09 along c, with a root mean square of 5.26. On their own k-mesh, these sums have 0.50 states per eV and atom at the Fermi level.", "The resistivity times λ is 11.2 × 10⁻¹⁶ Ω m² in the ab plane and 12.5 along c, with a harmonic mean of 11.6.", "The remaining notes are on the crystal's structure and ground state.", "Learned potentials relaxed some other structures of this formula and put them higher, and DFT didn't calculate them, so one may still be lower."]}, "run_times": {"this_property": ["r²SCAN single point with band energies, 2 runs (8 atoms, 392 k-points): 16 s (bands at 58 k-points) and 19 s (bands at 144 k-points) on 4 vCPUs (AMD EPYC).", "r²SCAN single point with band energies, 5 runs (8 atoms, 392 k-points): from 12 s (bands at 396 k-points) to 21 s (bands at 1,030 k-points) on 16 vCPUs (AMD EPYC), summing to 81 s.", "BoltzTraP2, band interpolation and Boltzmann transport, 4 runs (8 atoms, 4 bands): from 6 s (58 irreducible k-points) to 9 s (1,030 irreducible k-points) on 4 vCPUs (Intel Xeon), summing to 29 s.", "Together these used 26 vCPU-minutes."]}}